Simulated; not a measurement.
{"material": "P4/mbm Nb₃Si₂(100) on F-43m HoAuSn(110)", "family": "metals on semiconductors and insulators", "design": {"substrate": "HoAuSn", "film": "Nb3Si2", "fit": 1}, "method": "One abrupt interface between two stoichiometric slabs in vacuum, at 0 K, with the film strained to the substrate. Indices are on the axes of each space group's standard setting. Each crystal was relaxed beforehand in r²SCAN+rVV10 in VASP. The learned potential PET-MAD ranked its faces and endings, and with D3 chose the arrangement, and but for magnetic metals and some other magnets set the film's thinning and inner displacements and each slab's far face, which DFT holds as they are. r²SCAN+rVV10 in our DFT code (PAW, 480 eV, dipole correction) relaxed up to 6 Å on each side of the interface, and the same atoms of each slab alone, for up to three pairs of endings. The values are those of the pair with the highest work of separation less the cost of its two cuts, which is the potential's less what the bare slabs gain in DFT. Band edges are those of the unstrained bulk crystals in HSE06, plus any spin–orbit shift from r²SCAN in VASP, lined up by the atoms' potentials in each slab's middle, and followed to the interface along any field there.", "check_against_measurements": {"summary": "The barriers were compared with published measurements on 249 pairs, whatever face was measured and with a pair's two barriers related by its measured gap, and were 0.45 eV off for electrons and 0.53 for holes (root mean square), with the largest misses on wide gaps. Their differences between two substrates under one metal beat predicting none, though for electrons only narrowly without the gaps of over 5 eV, but those between two metals on one substrate didn't: they were 0.44 eV off against 0.38, though 70% of those measured at 0.2 eV or more had the right sign. The works were compared with those of 62 pairs, mostly from liquid drops on ceramics or glass and then raised by 28% (the median by which the solid metals' calculated surface energies exceed their liquids' measured surface tensions), and were 0.76 J/m² too high on average, most of all on nitrides, SiC and diamond, and their differences were worse than predicting none (1.04 against 0.54 J/m²). The dipole is unchecked. Where two metals' barriers were calculated to differ by 0.65 eV or more, the measured difference was typically a third of that, so a ranking of metals is the calculation's, and may not hold in real contacts. The 25 electron barriers that were calculated at 0.6 eV or less, with 1.5 eV or more for holes, were 0.5 eV too low on average. About a fifth of the library was added after this comparison: most of its magnets, ordered alloys and semimetals, every crystal of over 24 atoms, and those with Pr, Nd or a noble gas. Eleven electron barriers with those metals, seven of them Cr's, were then 0.77 eV off, or 0.43 without Cr on BN, which was 2.2 eV too low. Three more were stopped unfinished.", "properties": {"electron barrier": {"bar": "missed, with an error in a change of substrate of 0.63 eV, against a bar of 0.40 and 1.31 for predicting no change", "least_change_taken_as_resolved": "0.65 eV"}, "hole barrier": {"bar": "missed, with an error in a change of substrate of 0.80 eV, against a bar of 0.40 and 1.71 for predicting no change", "least_change_taken_as_resolved": "0.8 eV"}}, "failed": {"a barrier's change between two metals on one substrate": "an error of 0.44 eV, against a bar of 0.40 and 0.38 for predicting no change", "work of separation": "an error in a change of 1.04 J/m², against a bar of 0.45 and 0.54 for predicting no change"}}, "known_limit": "Against measurements of liquid metals on crystals with a gap, this method's works of separation did worse than predicting no change. They are those of ideal, clean faces, and can be many times the measured ones, above all on diamond, SiC and nitrides. Where our DFT code holds a lanthanide's 4f shell in the core, it uses pslibrary's PAW files with an added f projector. That projector was set by agreement with VASP, so a repeat in VASP isn't wholly independent.", "warnings": ["The 4f electrons of Ho are held in the core, as for a trivalent atom, by pslibrary's PAW files with an added f projector that was set by agreement with VASP.", "Nothing tests how far the two crystals would react in time, or whether this interface could be grown. Other faces, endings or oxygen contents can give very different values."], "caution": "Some of these results are doubtful; see the notes after them.", "substrate": {"formula": "HoAuSn", "space_group": "F-43m", "lattice_lengths_A": [6.638, 6.638, 6.638], "face": "(110)", "cells_in_the_ending": 1, "outer_planes_before_relaxing": "HoAuSn, HoAuSn at 2.3 Å", "on_the_relaxed_bare_face": "each element's outermost atom lies at a depth of 0.0 Å for Sn, 0.2 Å for Ho and 0.3 Å for Au", "hse06_gap_eV": 0.04, "r2scan_rvv10_gap_without_spin_orbit_coupling_eV": 0.12, "spin_orbit_coupling_included": true, "bare_ionisation_energy_eV": 3.95, "bare_electron_affinity_eV": 3.91}, "film": {"formula": "Nb3Si2", "space_group": "P4/mbm", "lattice_lengths_A": [6.72, 6.72, 3.497], "face": "(100)", "cells_in_the_ending": 1, "outer_planes_before_relaxing": "Nb, NbSi at 1.0 Å, NbSi at 2.4 Å", "on_the_relaxed_bare_face": "each element's outermost atom lies at a depth of 0.0 Å for Nb and 0.5 Å for Si", "note": "The lattice lengths are the unstrained crystal's, and the bare levels the strained film's.", "bare_work_function_eV": 3.43}, "fit": "4 cells of Nb₃Si₂(100) on 3 of HoAuSn(110), with [010] along [001], in 93.5 Å² and 170 atoms; the film is strained by +0.7% and −1.2% in the plane and +0.4% along its normal", "values": {"electron_barrier_eV": 0.12, "hole_barrier_eV": -0.08, "work_of_separation_J_per_m2": 2.95, "shortest_distance_across_A": 2.65, "interface_dipole_eV": -0.59}, "standard_errors": {"electron_barrier_eV": 0.2, "hole_barrier_eV": 0.2, "interface_dipole_eV": 0.2}, "definitions": {"electron_barrier_eV": "The substrate's conduction edge less the Fermi level.", "hole_barrier_eV": "The Fermi level less the substrate's valence edge.", "work_of_separation_J_per_m2": "The energy to part the interface into two relaxed slabs, with the film still strained.", "shortest_distance_across_A": "The shortest distance between an atom of the substrate and one of the film.", "interface_dipole_eV": "How far joining raises the film's levels against the substrate's, from where a common vacuum level puts them.", "standard_errors": "Rough allowances for tied endings, a field in a slab, charge in r²SCAN's bands or a semimetal's gap on the k-mesh. They aren't statistical, and leave out the method's own error."}, "search": ["the learned potential PET-MAD, with D3's dispersion, relaxed 48 placings of 3 pairs of endings, and has a work of separation of 3.01 J/m² for this one", "HoAuSn ends, before relaxing and in one cell of its face, in HoAuSn, HoAuSn at 2.3 Å", "Nb₃Si₂ ends, before relaxing and in one cell of its face, in Nb, NbSi at 1.0 Å, NbSi at 2.4 Å", "the potential has no spin, and was given Y in place of Ho"], "other_endings": ["in the same DFT with Nb₃Si₂ ending in NbSi, Nb at 1.2 Å, NbSi at 2.2 Å, which ranks 0.21 J/m² behind: electron barrier 0.13 eV, hole barrier −0.09 eV, dipole +0.29 eV and work of separation 2.87 J/m², with a bare work function of 4.33 eV for Nb₃Si₂ and Nb–Sn nearest across (its joined cell's furthest atom, of Ho, moved 0.60 Å; less sure, for charge in r²SCAN's own bands and a negative barrier)", "in the same DFT with Nb₃Si₂ ending in NbSi, NbSi at 1.5 Å, Nb at 2.5 Å, which ranks 0.56 J/m² behind: electron barrier 0.22 eV, hole barrier −0.18 eV, dipole +0.31 eV and work of separation 2.41 J/m², with a bare work function of 4.43 eV for Nb₃Si₂ and Si–Au nearest across (its joined cell's furthest atom, of Au, moved 1.26 Å; less sure, for charge in r²SCAN's own bands, a negative barrier and a rearranged joined cell)"], "bonding": "shortest distance across 2.65 Å (Nb–Sn, the film's atom first); contacts within 1.17 times their covalent radii and 0.7 Å of both atoms' shortest: Nb–Sn 7.5 per nm² at 2.65–3.28 Å, Si–Au 2.1 per nm² at 2.66 Å, Si–Ho 4.3 per nm² at 2.73–2.90 Å, Nb–Au 7.5 per nm² at 2.92–3.26 Å, Nb–Ho 5.3 per nm² at 3.30–3.57 Å", "structure": {"cell_A": [[0.0, 6.638, 0.0], [-14.081, 0.0, 0.0], [0.0, 0.0, 50.4]], "symbols": "Ho Au Sn Ho Au Sn Ho Au Sn Ho Au Sn Ho Au Sn Ho Au Sn Ho Au Sn Ho Au Sn Ho Au Sn Ho Au Sn Ho Au Sn Ho Au Sn Ho Au Sn Ho Au Sn Ho Au Sn Ho Au Sn Ho Au Sn Ho Au Sn Ho Au Sn Ho Au Sn Ho Au Sn Ho Au Sn Ho Au Sn Ho Au Sn Ho Au Sn Ho Au Sn Ho Au Sn Ho Au Sn Ho Au Sn Ho Au Sn Si Nb Nb Si Nb Si Nb Nb Si Nb Si Nb Nb Si Nb Si Nb Nb Si Nb Si Nb Nb Si Nb Si Nb Nb Si Nb Si Nb Nb Si Nb Si Nb Nb Si Nb Si Nb Nb Si Nb Si Nb Nb Si Nb Si Nb Nb Si Nb Si Nb Nb Si Nb Si Nb Nb Si Nb Si Nb Nb Si Nb Si Nb Nb Si Nb Si Nb Nb Si Nb", "substrate_atoms": 90, "positions_from_the_learned_potential_A": [[-7.04, 3.34, 7.55], [-9.39, 1.53, 7.53], [-7.04, 6.6, 7.34], [-9.39, 0.02, 9.87], [-7.04, 5.0, 9.9], [-9.39, 3.35, 9.88], [-7.04, 3.32, 12.26], [-9.39, 1.66, 12.26], [-7.04, 0.0, 12.26], [-9.39, 0.0, 14.61], [-7.04, 4.98, 14.61], [-9.39, 3.32, 14.61], [-7.04, 3.32, 16.96], [-9.39, 1.66, 16.96], [-7.04, 0.0, 16.96], [-9.39, 0.0, 19.3], [-7.04, 4.98, 19.3], [-9.39, 3.32, 19.3], [-7.04, 3.32, 21.65], [-9.39, 1.66, 21.65], [-7.04, 0.0, 21.65], [-9.39, 0.0, 24.0], [-7.04, 4.98, 24.0], [-9.39, 3.32, 24.0], [-7.1, 3.36, 26.34], [-9.38, 1.65, 26.28], [-7.09, 0.01, 26.38], [-9.33, 0.37, 28.89], [-7.22, 5.06, 28.92], [-9.38, 3.42, 28.6], [-2.35, 3.34, 7.55], [-4.69, 1.53, 7.53], [-2.35, 6.6, 7.34], [-4.69, 0.02, 9.87], [-2.35, 5.0, 9.9], [-4.69, 3.35, 9.88], [-2.35, 3.32, 12.26], [-4.69, 1.66, 12.26], [-2.35, 0.0, 12.26], [-4.69, 0.0, 14.61], [-2.35, 4.98, 14.61], [-4.69, 3.32, 14.61], [-2.35, 3.32, 16.96], [-4.69, 1.66, 16.96], [-2.35, 0.0, 16.96], [-4.69, 0.0, 19.3], [-2.35, 4.98, 19.3], [-4.69, 3.32, 19.3], [-2.35, 3.32, 21.65], [-4.69, 1.66, 21.65], [-2.35, 0.0, 21.65], [-4.69, 0.0, 24.0], [-2.35, 4.98, 24.0], [-4.69, 3.32, 24.0], [-2.32, 3.35, 26.56], [-4.71, 1.68, 26.3], [-2.4, 6.63, 26.51], [-5.05, 0.27, 28.84], [-2.59, 4.96, 28.98], [-5.01, 3.47, 28.55], [-11.74, 3.34, 7.55], [-0.0, 1.53, 7.53], [-11.74, 6.6, 7.34], [-14.08, 0.02, 9.87], [-11.73, 5.0, 9.9], [-0.0, 3.35, 9.88], [-11.73, 3.32, 12.26], [0.0, 1.66, 12.26], [-11.73, 0.0, 12.26], [0.0, 0.0, 14.61], [-11.73, 4.98, 14.61], [0.0, 3.32, 14.61], [-11.73, 3.32, 16.96], [0.0, 1.66, 16.96], [-11.73, 0.0, 16.96], [0.0, 0.0, 19.3], [-11.73, 4.98, 19.3], [0.0, 3.32, 19.3], [-11.73, 3.32, 21.65], [0.0, 1.66, 21.65], [-11.73, 0.0, 21.65], [0.0, 0.0, 24.0], [-11.73, 4.98, 24.0], [0.0, 3.32, 24.0], [-11.66, 3.37, 26.34], [-14.05, 1.64, 26.29], [-11.68, 0.01, 26.41], [-14.01, 0.02, 28.71], [-11.53, 5.13, 28.94], [-13.69, 3.39, 28.54], [-0.46, 4.89, 43.06], [-2.22, 0.05, 42.51], [-2.22, 3.6, 41.6], [-0.46, 1.62, 41.5], [-0.46, 5.75, 40.49], [-0.46, 3.25, 39.68], [-2.22, 1.3, 39.33], [-2.22, 4.59, 38.29], [-0.46, 6.59, 38.02], [-0.46, 2.43, 37.16], [-0.46, 4.9, 36.3], [-2.22, 0.25, 36.0], [-2.23, 3.54, 35.04], [-0.43, 1.59, 34.73], [-0.43, 5.75, 33.86], [-0.43, 3.26, 33.09], [-2.22, 1.3, 32.87], [-2.2, 4.59, 31.93], [-0.59, 6.6, 31.37], [-0.85, 2.47, 30.7], [-3.98, 4.89, 43.06], [-5.74, 0.05, 42.51], [-5.74, 3.6, 41.6], [-3.98, 1.62, 41.5], [-3.98, 5.75, 40.49], [-3.98, 3.25, 39.68], [-5.74, 1.3, 39.33], [-5.74, 4.59, 38.29], [-3.98, 6.59, 38.02], [-3.98, 2.43, 37.16], [-3.98, 4.9, 36.3], [-5.74, 0.25, 36.0], [-5.78, 3.57, 34.94], [-4.03, 1.59, 34.71], [-4.01, 5.75, 33.82], [-4.03, 3.26, 33.05], [-5.7, 1.27, 32.58], [-5.66, 4.64, 31.66], [-3.76, 6.58, 31.26], [-3.61, 2.49, 30.65], [-7.5, 4.89, 43.06], [-9.26, 0.05, 42.51], [-9.26, 3.6, 41.6], [-7.5, 1.62, 41.5], [-7.5, 5.75, 40.49], [-7.5, 3.25, 39.68], [-9.26, 1.3, 39.33], [-9.26, 4.59, 38.29], [-7.5, 6.59, 38.02], [-7.5, 2.43, 37.16], [-7.5, 4.9, 36.3], [-9.26, 0.25, 36.0], [-9.25, 3.58, 34.87], [-7.52, 1.58, 34.57], [-7.51, 5.75, 33.68], [-7.51, 3.28, 32.84], [-9.26, 1.26, 32.48], [-9.28, 4.65, 31.53], [-7.39, 6.61, 31.02], [-7.27, 2.53, 30.39], [-11.02, 4.89, 43.06], [-12.78, 0.05, 42.51], [-12.78, 3.6, 41.6], [-11.02, 1.62, 41.5], [-11.02, 5.75, 40.49], [-11.02, 3.25, 39.68], [-12.78, 1.3, 39.33], [-12.78, 4.59, 38.29], [-11.02, 6.59, 38.02], [-11.02, 2.43, 37.16], [-11.02, 4.9, 36.3], [-12.78, 0.25, 36.0], [-12.74, 3.56, 34.97], [-10.99, 1.59, 34.59], [-11.01, 5.75, 33.7], [-11.0, 3.27, 32.86], [-12.81, 1.3, 32.66], [-12.87, 4.62, 31.7], [-11.19, 6.61, 31.07], [-11.38, 2.51, 30.42]], "relaxed_positions_A": [[-7.04, 3.34, 7.55], [-9.39, 1.53, 7.53], [-7.04, 6.6, 7.34], [-9.39, 0.02, 9.87], [-7.04, 5.0, 9.9], [-9.39, 3.35, 9.88], [-7.04, 3.32, 12.26], [-9.39, 1.66, 12.26], [-7.04, 0.0, 12.26], [-9.39, 0.0, 14.61], [-7.04, 4.98, 14.61], [-9.39, 3.32, 14.61], [-7.04, 3.32, 16.96], [-9.39, 1.66, 16.96], [-7.04, 0.0, 16.96], [-9.39, 0.0, 19.3], [-7.04, 4.98, 19.3], [-9.39, 3.32, 19.3], [-7.04, 3.32, 21.65], [-9.39, 1.66, 21.65], [-7.04, 0.0, 21.65], [-9.39, 0.0, 24.0], [-7.04, 4.98, 24.0], [-9.39, 3.32, 24.0], [-7.1, 3.36, 26.34], [-9.38, 1.63, 26.28], [-7.08, 0.0, 26.39], [-9.34, 0.37, 28.92], [-7.17, 5.09, 28.92], [-9.37, 3.43, 28.59], [-2.35, 3.34, 7.55], [-4.69, 1.53, 7.53], [-2.35, 6.6, 7.34], [-4.69, 0.02, 9.87], [-2.35, 5.0, 9.9], [-4.69, 3.35, 9.88], [-2.35, 3.32, 12.26], [-4.69, 1.66, 12.26], [-2.35, 0.0, 12.26], [-4.69, 0.0, 14.61], [-2.35, 4.98, 14.61], [-4.69, 3.32, 14.61], [-2.35, 3.32, 16.96], [-4.69, 1.66, 16.96], [-2.35, 0.0, 16.96], [-4.69, 0.0, 19.3], [-2.35, 4.98, 19.3], [-4.69, 3.32, 19.3], [-2.35, 3.32, 21.65], [-4.69, 1.66, 21.65], [-2.35, 0.0, 21.65], [-4.69, 0.0, 24.0], [-2.35, 4.98, 24.0], [-4.69, 3.32, 24.0], [-2.34, 3.32, 26.46], [-4.71, 1.64, 26.26], [-2.37, 6.6, 26.44], [-4.85, 0.12, 28.77], [-2.41, 4.8, 28.91], [-5.0, 3.38, 28.49], [-11.74, 3.34, 7.55], [-0.0, 1.53, 7.53], [-11.74, 6.6, 7.34], [-14.08, 0.02, 9.87], [-11.73, 5.0, 9.9], [-0.0, 3.35, 9.88], [-11.73, 3.32, 12.26], [0.0, 1.66, 12.26], [-11.73, 0.0, 12.26], [0.0, 0.0, 14.61], [-11.73, 4.98, 14.61], [0.0, 3.32, 14.61], [-11.73, 3.32, 16.96], [0.0, 1.66, 16.96], [-11.73, 0.0, 16.96], [0.0, 0.0, 19.3], [-11.73, 4.98, 19.3], [0.0, 3.32, 19.3], [-11.73, 3.32, 21.65], [0.0, 1.66, 21.65], [-11.73, 0.0, 21.65], [0.0, 0.0, 24.0], [-11.73, 4.98, 24.0], [0.0, 3.32, 24.0], [-11.65, 3.37, 26.33], [-14.05, 1.63, 26.25], [-11.69, 0.01, 26.41], [-14.05, -0.02, 28.68], [-11.57, 5.14, 28.94], [-13.72, 3.35, 28.45], [-0.48, 4.93, 43.1], [-2.24, 0.1, 42.56], [-2.24, 3.64, 41.65], [-0.48, 1.67, 41.54], [-0.48, 5.8, 40.54], [-0.48, 3.29, 39.73], [-2.24, 1.35, 39.38], [-2.24, 4.64, 38.34], [-0.48, 6.64, 38.06], [-0.48, 2.47, 37.2], [-0.48, 4.95, 36.34], [-2.24, 0.3, 36.05], [-2.25, 3.59, 35.07], [-0.46, 1.63, 34.74], [-0.46, 5.8, 33.87], [-0.45, 3.31, 33.09], [-2.24, 1.36, 32.84], [-2.23, 4.66, 31.94], [-0.57, 6.64, 31.35], [-0.86, 2.52, 30.65], [-4.0, 4.93, 43.1], [-5.76, 0.1, 42.56], [-5.76, 3.64, 41.65], [-4.0, 1.67, 41.54], [-4.0, 5.8, 40.54], [-4.0, 3.29, 39.73], [-5.76, 1.35, 39.38], [-5.76, 4.64, 38.34], [-4.0, 6.64, 38.06], [-4.0, 2.47, 37.2], [-4.0, 4.95, 36.34], [-5.76, 0.3, 36.05], [-5.79, 3.61, 35.01], [-4.03, 1.63, 34.73], [-4.03, 5.8, 33.86], [-4.04, 3.31, 33.07], [-5.75, 1.34, 32.67], [-5.7, 4.67, 31.73], [-3.88, 6.64, 31.32], [-3.62, 2.54, 30.65], [-7.52, 4.93, 43.1], [-9.28, 0.1, 42.56], [-9.28, 3.64, 41.65], [-7.52, 1.67, 41.54], [-7.52, 5.8, 40.54], [-7.52, 3.29, 39.73], [-9.28, 1.35, 39.38], [-9.28, 4.64, 38.34], [-7.52, 6.64, 38.06], [-7.52, 2.47, 37.2], [-7.52, 4.95, 36.34], [-9.28, 0.3, 36.05], [-9.28, 3.61, 34.96], [-7.53, 1.62, 34.64], [-7.53, 5.79, 33.7], [-7.54, 3.31, 32.91], [-9.28, 1.31, 32.58], [-9.29, 4.68, 31.63], [-7.39, 6.68, 31.05], [-7.27, 2.59, 30.44], [-11.04, 4.93, 43.1], [-12.8, 0.1, 42.56], [-12.8, 3.64, 41.65], [-11.04, 1.67, 41.54], [-11.04, 5.8, 40.54], [-11.04, 3.29, 39.73], [-12.8, 1.35, 39.38], [-12.8, 4.64, 38.34], [-11.04, 6.64, 38.06], [-11.04, 2.47, 37.2], [-11.04, 4.95, 36.34], [-12.8, 0.3, 36.05], [-12.77, 3.6, 35.02], [-11.02, 1.62, 34.65], [-11.03, 5.79, 33.72], [-11.02, 3.31, 32.91], [-12.81, 1.35, 32.71], [-12.87, 4.66, 31.76], [-11.2, 6.68, 31.08], [-11.42, 2.58, 30.44]], "largest_force_eV_per_A": 0.078}, "notes_on_the_results": {"warnings": ["r²SCAN all but closes HoAuSn's gap, so its edges are less sure.", "The Fermi level has reached r²SCAN's own conduction band, whose carriers hold it back, so the barriers are less sure. The edges are read just behind the relaxed atoms.", "A negative barrier's size isn't reliable, since the edges were corrected after the charge had settled, and the k-mesh misses the band's extremum. It means that there is little or no barrier, and that the other is about the gap."]}, "run_times": ["structure search with the learned potential PET-MAD and D3 (170 atoms): 318 s on 16 vCPUs (AMD EPYC).", "r²SCAN+rVV10 potentials and edges of a bulk crystal in our DFT code (3 atoms): 5 s on 16 vCPUs (AMD EPYC).", "HSE06 band edges of a bulk crystal in our DFT code (3 atoms): 20 s on 16 vCPUs (AMD EPYC).", "r²SCAN+rVV10 relaxation of a slab in our DFT code, 7 runs (80 to 170 atoms): 45 to 2,866 s each on 16 vCPUs (AMD EPYC, Intel Xeon).", "r²SCAN+rVV10 single point of a slab in our DFT code, 3 runs (170 atoms): 257 to 404 s each on 60 vCPUs (AMD EPYC).", "r²SCAN+rVV10 single point of a slab in our DFT code, 4 runs (80 to 90 atoms): 42 to 194 s each on 16 vCPUs (AMD EPYC, Intel Xeon)."]}